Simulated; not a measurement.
{"material": "P6₃/mmc Ti₂AlN(0001) on Pn-3m Cu₂O(111)", "family": "metals on semiconductors and insulators", "design": {"substrate": "Cu2O", "film": "Ti2AlN", "fit": 1}, "method": "One abrupt interface between two stoichiometric slabs in vacuum, at 0 K, with the film strained to the substrate. Indices are on the axes of each space group's standard setting. Each crystal was relaxed beforehand in r²SCAN+rVV10 in VASP. The learned potential PET-MAD ranked its faces and endings, and with D3 chose the arrangement, and but for magnetic metals and some other magnets set the film's thinning and inner displacements and each slab's far face, which DFT holds as they are. r²SCAN+rVV10 in our DFT code (PAW, 480 eV, dipole correction) relaxed up to 6 Å on each side of the interface, and the same atoms of each slab alone, for up to three pairs of endings. The values are those of the pair with the highest work of separation less the cost of its two cuts, which is the potential's less what the bare slabs gain in DFT. Band edges are those of the unstrained bulk crystals in HSE06, plus any spin–orbit shift from r²SCAN in VASP, lined up by the atoms' potentials in each slab's middle, and followed to the interface along any field there.", "check_against_measurements": {"summary": "The barriers were compared with published measurements on 249 pairs, whatever face was measured and with a pair's two barriers related by its measured gap, and were 0.45 eV off for electrons and 0.53 for holes (root mean square), with the largest misses on wide gaps. Their differences between two substrates under one metal beat predicting none, though for electrons only narrowly without the gaps of over 5 eV, but those between two metals on one substrate didn't: they were 0.44 eV off against 0.38, though 70% of those measured at 0.2 eV or more had the right sign. The works were compared with those of 62 pairs, mostly from liquid drops on ceramics or glass and then raised by 28% (the median by which the solid metals' calculated surface energies exceed their liquids' measured surface tensions), and were 0.76 J/m² too high on average, most of all on nitrides, SiC and diamond, and their differences were worse than predicting none (1.04 against 0.54 J/m²). The dipole is unchecked. Where two metals' barriers were calculated to differ by 0.65 eV or more, the measured difference was typically a third of that, so a ranking of metals is the calculation's, and may not hold in real contacts. The 25 electron barriers that were calculated at 0.6 eV or less, with 1.5 eV or more for holes, were 0.5 eV too low on average. About a fifth of the library was added after this comparison: most of its magnets, ordered alloys and semimetals, every crystal of over 24 atoms, and those with Pr, Nd or a noble gas. Eleven electron barriers with those metals, seven of them Cr's, were then 0.77 eV off, or 0.43 without Cr on BN, which was 2.2 eV too low. Three more were stopped unfinished.", "properties": {"electron barrier": {"bar": "missed, with an error in a change of substrate of 0.63 eV, against a bar of 0.40 and 1.31 for predicting no change", "least_change_taken_as_resolved": "0.65 eV"}, "hole barrier": {"bar": "missed, with an error in a change of substrate of 0.80 eV, against a bar of 0.40 and 1.71 for predicting no change", "least_change_taken_as_resolved": "0.8 eV"}}, "failed": {"a barrier's change between two metals on one substrate": "an error of 0.44 eV, against a bar of 0.40 and 0.38 for predicting no change", "work of separation": "an error in a change of 1.04 J/m², against a bar of 0.45 and 0.54 for predicting no change"}}, "known_limit": "Against measurements of liquid metals on crystals with a gap, this method's works of separation did worse than predicting no change. They are those of ideal, clean faces, and can be many times the measured ones, above all on diamond, SiC and nitrides.", "warnings": ["Nothing tests how far the two crystals would react in time, or whether this interface could be grown. Other faces, endings or oxygen contents can give very different values."], "caution": "Some of these results are doubtful; see the notes after them.", "substrate": {"formula": "Cu2O", "space_group": "Pn-3m", "lattice_lengths_A": [4.24, 4.24, 4.24], "face": "(111)", "cells_in_the_ending": 1, "outer_planes_before_relaxing": "O, Cu₄ at 0.6 Å, O at 1.2 Å, O at 2.4 Å", "on_the_relaxed_bare_face": "each element's outermost atom lies at a depth of 0.0 Å for O and 0.6 Å for Cu", "hse06_gap_eV": 1.95, "r2scan_rvv10_gap_without_spin_orbit_coupling_eV": 0.79, "spin_orbit_coupling_included": true, "bare_ionisation_energy_eV": 5.73, "bare_electron_affinity_eV": 3.78}, "film": {"formula": "Ti2AlN", "space_group": "P6_3/mmc", "lattice_lengths_A": [2.975, 2.975, 13.605], "face": "(0001)", "cells_in_the_ending": 1, "outer_planes_before_relaxing": "Ti, N at 1.2 Å, Ti at 2.3 Å", "on_the_relaxed_bare_face": "each element's outermost atom lies at a depth of 0.0 Å for Ti, 1.1 Å for N and 4.5 Å for Al", "note": "The lattice lengths are the unstrained crystal's, and the bare levels the strained film's.", "bare_work_function_eV": 4.89}, "fit": "4 cells of Ti₂AlN(0001) on 1 of Cu₂O(111), with [2-1-10] along [10-1], in 31.1 Å² and 86 atoms; the film is strained by +0.8% and +0.8% in the plane and −0.4% along its normal", "values": {"electron_barrier_eV": 0.68, "hole_barrier_eV": 1.27, "work_of_separation_J_per_m2": 5.47, "shortest_distance_across_A": 1.96, "interface_dipole_eV": 0.43}, "standard_errors": {}, "definitions": {"electron_barrier_eV": "The substrate's conduction edge less the Fermi level.", "hole_barrier_eV": "The Fermi level less the substrate's valence edge.", "work_of_separation_J_per_m2": "The energy to part the interface into two relaxed slabs, with the film still strained.", "shortest_distance_across_A": "The shortest distance between an atom of the substrate and one of the film.", "interface_dipole_eV": "How far joining raises the film's levels against the substrate's, from where a common vacuum level puts them."}, "search": ["the learned potential PET-MAD, with D3's dispersion, relaxed 32 placings of 2 pairs of endings, and has a work of separation of 6.13 J/m² for this one", "Cu₂O ends, before relaxing and in one cell of its face, in O, Cu₄ at 0.6 Å, O at 1.2 Å, O at 2.4 Å", "Ti₂AlN ends, before relaxing and in one cell of its face, in Ti, N at 1.2 Å, Ti at 2.3 Å"], "other_endings": [], "bonding": "shortest distance across 1.96 Å (Ti–O, the film's atom first); contacts within 1.17 times their covalent radii and 0.7 Å of both atoms' shortest: Ti–O 19.3 per nm² at 1.96–2.06 Å, Ti–Cu 3.2 per nm² at 2.60 Å", "structure": {"cell_A": [[5.996, 0.0, 0.0], [-2.998, 5.193, 0.0], [0.0, 0.0, 48.0]], "symbols": "O Cu Cu Cu Cu O O Cu Cu Cu Cu O O Cu Cu Cu Cu O O Cu Cu Cu Cu O O Cu Cu Cu Cu O O Cu Cu Cu Cu O O Cu Cu Cu Cu O O Cu Cu Cu Cu O O Cu Cu Cu Cu O Al Ti N Ti Al Ti N Ti Al Ti N Ti Al Ti N Ti Al Ti N Ti Al Ti N Ti Al Ti N Ti Al Ti N Ti", "substrate_atoms": 54, "positions_from_the_learned_potential_A": [[3.0, 1.24, 7.28], [0.07, 2.38, 8.16], [4.49, 0.47, 7.95], [1.52, 0.44, 7.93], [2.97, 2.92, 7.94], [3.0, 4.71, 8.43], [-0.02, 3.45, 9.72], [3.0, 4.97, 10.27], [1.47, 2.62, 10.4], [-1.5, 2.6, 10.39], [-0.01, 5.18, 10.3], [2.99, 1.71, 10.91], [0.0, 0.0, 12.11], [3.0, 1.73, 12.72], [-1.5, 4.33, 12.72], [1.5, 4.33, 12.72], [-0.0, 1.73, 12.72], [-0.0, 3.46, 13.33], [3.0, 1.73, 14.56], [-0.0, 3.46, 15.17], [4.5, 0.87, 15.17], [1.5, 0.87, 15.17], [3.0, 3.46, 15.17], [0.0, 0.0, 15.78], [0.0, 3.46, 17.0], [0.0, 0.0, 17.61], [1.5, 2.6, 17.61], [-1.5, 2.6, 17.61], [3.0, -0.0, 17.61], [3.0, 1.73, 18.23], [0.0, 0.0, 19.45], [3.0, 1.73, 20.06], [-1.5, 4.33, 20.06], [1.5, 4.33, 20.06], [0.0, 1.73, 20.06], [0.0, 3.46, 20.67], [3.0, 1.73, 21.9], [0.0, 3.46, 22.51], [4.5, 0.87, 22.51], [1.5, 0.87, 22.51], [3.0, 3.46, 22.51], [2.99, 5.19, 23.07], [0.1, 3.46, 24.34], [-2.58, 5.19, 24.9], [1.54, 2.54, 25.09], [-1.43, 2.63, 25.01], [0.07, 5.15, 25.12], [3.12, 1.74, 25.7], [3.44, 3.62, 28.43], [2.18, 1.31, 27.39], [-1.68, 4.34, 26.86], [0.63, 3.64, 27.36], [-0.15, 1.32, 26.73], [4.92, 1.06, 28.42], [2.0, 1.08, 40.72], [0.5, 0.21, 38.5], [0.5, 1.95, 37.33], [2.0, 1.08, 36.18], [0.5, 0.22, 33.98], [1.99, 1.07, 31.77], [0.49, 1.94, 30.63], [0.5, 0.22, 29.4], [5.0, 1.08, 40.72], [3.5, 0.21, 38.5], [3.5, 1.95, 37.33], [5.0, 1.08, 36.18], [3.5, 0.22, 33.98], [5.01, 1.08, 31.78], [3.5, 1.95, 30.65], [3.53, 0.23, 29.48], [0.5, 3.67, 40.72], [-1.0, 2.81, 38.5], [-1.0, 4.54, 37.33], [0.5, 3.68, 36.18], [-1.0, 2.81, 33.98], [0.49, 3.67, 31.77], [-1.01, 4.54, 30.62], [-1.01, 2.81, 29.41], [3.5, 3.67, 40.72], [2.0, 2.81, 38.5], [2.0, 4.54, 37.33], [3.5, 3.68, 36.18], [2.0, 2.81, 33.98], [3.51, 3.68, 31.78], [2.0, 4.55, 30.65], [2.03, 2.83, 29.51]], "relaxed_positions_A": [[3.0, 1.24, 7.28], [0.07, 2.38, 8.16], [4.49, 0.47, 7.95], [1.52, 0.44, 7.93], [2.97, 2.92, 7.94], [3.0, 4.71, 8.43], [-0.02, 3.45, 9.72], [3.0, 4.97, 10.27], [1.47, 2.62, 10.4], [-1.5, 2.6, 10.39], [-0.01, 5.18, 10.3], [2.99, 1.71, 10.91], [0.0, 0.0, 12.11], [3.0, 1.73, 12.72], [-1.5, 4.33, 12.72], [1.5, 4.33, 12.72], [0.0, 1.73, 12.72], [0.0, 3.46, 13.33], [3.0, 1.73, 14.56], [0.0, 3.46, 15.17], [4.5, 0.87, 15.17], [1.5, 0.87, 15.17], [3.0, 3.46, 15.17], [0.0, 0.0, 15.78], [0.0, 3.46, 17.0], [0.0, 0.0, 17.61], [1.5, 2.6, 17.61], [-1.5, 2.6, 17.61], [3.0, 0.0, 17.61], [3.0, 1.73, 18.23], [0.0, 0.0, 19.45], [3.0, 1.73, 20.06], [-1.5, 4.33, 20.06], [1.5, 4.33, 20.06], [0.0, 1.73, 20.06], [0.0, 3.46, 20.67], [3.0, 1.73, 21.9], [0.0, 3.46, 22.51], [4.5, 0.87, 22.51], [1.5, 0.87, 22.51], [3.0, 3.46, 22.51], [2.99, 5.19, 23.07], [0.14, 3.48, 24.33], [-2.56, 5.21, 24.9], [1.59, 2.56, 25.09], [-1.37, 2.66, 25.07], [0.11, 5.17, 25.15], [3.16, 1.76, 25.72], [3.41, 3.63, 28.42], [2.19, 1.32, 27.42], [-1.69, 4.36, 26.88], [0.61, 3.6, 27.32], [-0.13, 1.28, 26.77], [4.89, 1.06, 28.41], [1.97, 1.08, 40.76], [0.47, 0.22, 38.54], [0.47, 1.95, 37.38], [1.97, 1.09, 36.23], [0.47, 0.22, 34.02], [1.96, 1.08, 31.79], [0.46, 1.95, 30.63], [0.46, 0.22, 29.45], [4.97, 1.08, 40.76], [3.46, 0.22, 38.54], [3.46, 1.95, 37.38], [4.96, 1.09, 36.23], [3.47, 0.22, 34.02], [4.98, 1.09, 31.81], [3.47, 1.95, 30.67], [3.49, 0.23, 29.5], [0.47, 3.68, 40.76], [-1.03, 2.82, 38.54], [-1.03, 4.55, 37.38], [0.47, 3.68, 36.23], [-1.03, 2.82, 34.02], [0.46, 3.68, 31.79], [-1.04, 4.54, 30.63], [-1.05, 2.8, 29.44], [3.47, 3.68, 40.76], [1.97, 2.82, 38.54], [1.97, 4.55, 37.38], [3.46, 3.68, 36.23], [1.97, 2.82, 34.02], [3.48, 3.69, 31.81], [1.98, 4.55, 30.66], [2.0, 2.83, 29.53]], "largest_force_eV_per_A": 0.014}, "notes_on_the_results": {"warnings": ["The joined cell has rearranged, moving an atom of O in Cu₂O by 2.7 Å, and another search could end elsewhere.", "The crystals have begun to react or mix, and the values include that. These atoms have lost at least half of their shortest bonds to their own crystal, and are bonded to the other: 2 O of Cu₂O (from Cu to Ti) and 3 Cu of Cu₂O (from O to Ti)."]}, "run_times": ["structure search with the learned potential PET-MAD and D3 (86 atoms): 163 s on 16 vCPUs (AMD EPYC).", "r²SCAN+rVV10 potentials and edges of a bulk crystal in our DFT code (6 atoms): 6 s on 16 vCPUs (AMD EPYC).", "HSE06 band edges of a bulk crystal in our DFT code (6 atoms): 9 s on 16 vCPUs (AMD EPYC).", "r²SCAN+rVV10 relaxation of a slab in our DFT code, 3 runs (32 to 86 atoms): 67 to 378 s each on 16 vCPUs (AMD EPYC).", "r²SCAN+rVV10 single point of a slab in our DFT code, 3 runs (32 to 86 atoms): 54 to 229 s each on 16 vCPUs (AMD EPYC, Intel Xeon)."]}